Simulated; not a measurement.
{"series": "the Pt 4f line of Pt that is bonded to nine Pt and two Hf at an interface, from that of the Pt electrode there, by the stack", "what_changes": "the stack, and the atom's own place and strain", "about": "These values are gathered from the members' own records, and the series may have further members that aren't given here. A pair of members is compared in the methods that have both. The methods disagree on it if two put it in opposite orders, each by more than any stated margin, and it's otherwise too close to tell if one is within that margin. Signs are counted likewise. A percentage is null where the mean size is within the margin. Agreement between methods doesn't show that they're right.", "quantities": [{"quantity": "its shift, in eV", "methods_and_checks": ["XPS binding energies by ΔSCF in VASP 6.6.1, with plane waves to 420 eV and PAW potentials, in the meta-GGA r²SCAN, the meta-GGA LAK and the GGA PBEsol, each self-consistent. A binding energy is the total energy with one core electron taken from one atom, less the ground state's, with the atoms held. The valence electrons relax about the hole. The hole is spherical and has no spin, and the other core electrons are frozen, so there are no multiplets, spin–orbit splittings, satellites or widths. The structures were relaxed beforehand in our DFT code's r²SCAN. The runs have the one k-point (¼, ¼, 0), 0.2 eV of Gaussian smearing and no spin. The electron goes to the Fermi level, so the cell stays neutral. The hole's periodic images are removed by this study's own model of a Gaussian charge between grounded plates, with the oxide's calculated optical permittivity. The metal's electrons screen the hole, partly on its own atom, whose gain is counted in the bands within about 1 eV of the Fermi level. Holes are made only in the metal and within about 5.5 Å of it, since in so small a cell a further one and its images can pull the oxide's conduction band down to the Fermi level. Each binding energy is calculated as a difference from the same line in a gas. A shift uses no measured value. Against measurements, this study's HSE06 values (r²SCAN's at metals) were off on average by 0.32 eV (28.4%) in 55 shifts of atoms at interfaces or defects (with the right sign in 50 of the 51 of 0.3 eV or more), 0.33 eV (12.1%) in 16 shifts between layers (with the right sign in 16 of the 16 of 0.3 eV or more) and 0.42 eV (42% of a typical shift of 1 eV) in 38 lines counted from another element's or from a metal's Fermi level. Our marks are 25% with nine right signs in ten for each of the first two groups, and 0.5 eV for the third. By those, the first misses. Without GeO₂'s values, whose miss led us to change Ge's PAW file, the first group was 0.29 eV (26.6%) off, and the first misses. 49 more measured values have no calculated one. A measured peak's assignment to a bonding is itself often inferred, and some were measured on another shell, as Ga's and Ge's 3d. As a test of the frozen core, HSE06's shifts between gas molecules were set against all-electron ΔSCF in PySCF: Pt 4f was, in one shift, 0.19 eV (4%) too large. Each value is one atom's, in one small model, and atoms of one bonding differ by a few tenths of an eV in a glass. The core is frozen but for the hole."], "members": [{"member": "Pt15 in a stack of amorphous HfO₂ between Pt(111) electrodes, in the electrode's outer plane at interface 2", "r²SCAN": -0.11, "LAK": -0.06, "PBEsol": -0.16}, {"member": "Pt76 in a stack of monoclinic HfO₂(010) between Pt(111) electrodes, 0.3 Å outside the electrode's outer plane at interface 1", "r²SCAN": -0.15, "LAK": -0.09, "PBEsol": -0.19}], "agreement": {"margin": 0.1, "all methods": {"on_each_member's_sign": {"agree": 0, "disagree": 0, "too_close_to_tell": 2}, "on_each_pair's_order": {"agree": 0, "disagree": 0, "too_close_to_tell": 1}}, "LAK against r²SCAN": {"on_each_member's_sign": {"agree": 0, "disagree": 0, "too_close_to_tell": 2}, "on_each_pair's_order": {"agree": 0, "disagree": 0, "too_close_to_tell": 1}, "mean_difference": 0.055, "mean_absolute_difference_as_percent_of_the_mean_size": 42.3, "mean_absolute_difference_in_changes_between_members_as_percent_of_their_mean_size": null}, "PBEsol against r²SCAN": {"on_each_member's_sign": {"agree": 2, "disagree": 0}, "on_each_pair's_order": {"agree": 0, "disagree": 0, "too_close_to_tell": 1}, "mean_difference": -0.045, "mean_absolute_difference_as_percent_of_the_mean_size": 34.6, "mean_absolute_difference_in_changes_between_members_as_percent_of_their_mean_size": null}}}]}